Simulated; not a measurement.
{"series": "Pairs of In on a site of Si with a defect between the sites in silicon, at the charge -1", "what_changes": "the partner", "about": "These values are gathered from the members' own records, and the series may have further members that aren't given here. A pair of members is compared in the methods that have both. The methods disagree on it if two put it in opposite orders, each by more than any stated margin, and it's otherwise too close to tell if one is within that margin. Signs are counted likewise. A percentage is null where the mean size is within the margin. Agreement between methods doesn't show that they're right.", "quantities": [{"quantity": "the relaxation volume with the Fermi level tied to the valence band's edge, in Å³", "methods_and_checks": ["Plane-wave PAW DFT, from supercells' stresses, with each method on its own lattice. Against measurements, and as a share of their mean size, HSE06 missed the volumes of 12 dopants in Si, Ge, GaAs and diamond by 20% on average, the pressure shifts of 16 levels in Si, Ge, GaAs and InP by 19%, and the traceless dipoles of 6 defects in Si and diamond by 26%, with every clear sign right. Most of those levels' shifts are largely the band's own. No other host was checked, and so no oxide or nitride."], "members": [{"member": "an interstitial C", "HSE06": 18.1, "DD-r²SCAN": 18.1, "r²SCAN": 18.1}, {"member": "an interstitial Ni", "HSE06": 14.9, "DD-r²SCAN": 14.5, "r²SCAN": 14.5}], "agreement": {"margin": 0.7, "all methods": {"on_each_member's_sign": {"agree": 2, "disagree": 0}, "on_each_pair's_order": {"agree": 1, "disagree": 0}}, "DD-r²SCAN against HSE06": {"on_each_member's_sign": {"agree": 2, "disagree": 0}, "on_each_pair's_order": {"agree": 1, "disagree": 0}, "mean_difference": -0.2, "mean_absolute_difference_as_percent_of_the_mean_size": 1.2, "mean_absolute_difference_in_changes_between_members_as_percent_of_their_mean_size": 12.5}, "r²SCAN against HSE06": {"on_each_member's_sign": {"agree": 2, "disagree": 0}, "on_each_pair's_order": {"agree": 1, "disagree": 0}, "mean_difference": -0.2, "mean_absolute_difference_as_percent_of_the_mean_size": 1.2, "mean_absolute_difference_in_changes_between_members_as_percent_of_their_mean_size": 12.5}}}]}